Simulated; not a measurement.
{"material": "Pnma NdBO₃(101) on Cmc2₁ Si₂N₂O(110)", "family": "junctions of semiconductors and insulators", "design": {"substrate": "Si2N2O", "film": "NdBO3", "fit": 1}, "method": "One abrupt interface between two stoichiometric slabs in vacuum, at 0 K, with the film strained to the substrate. Indices are on the axes of each space group's standard setting. Each crystal was relaxed beforehand in r²SCAN+rVV10 in VASP. The learned potential PET-MAD ranked its faces and endings, and with D3 chose the arrangement, and but for magnetic metals and some other magnets set the film's thinning and inner displacements and each slab's far face, which DFT holds as they are. r²SCAN+rVV10 in our DFT code (PAW, 480 eV, dipole correction) relaxed up to 6 Å on each side of the interface, and the same atoms of each slab alone, for up to three pairs of endings. The values are those of the pair with the highest work of separation less the cost of its two cuts, which is the potential's less what the bare slabs gain in DFT. Band edges are those of the unstrained bulk crystals in HSE06, plus any spin–orbit shift from r²SCAN in VASP, lined up by the atoms' potentials in each slab's middle, and followed to the interface along any field there.", "check_against_measurements": {"summary": "The valence offsets were compared with published measurements on 103 pairs, whatever face was measured, and the conduction offsets on 40, many of them derived from measured gaps. They were 0.91 and 0.93 eV off (root mean square). Half of the valence offsets were within 0.38 eV, but 19 missed by over 1 eV, and the worst by 3.9 eV. Sorted afterwards, those with a face that is said to be made neutral by a partly filled plane, or with a warning of a field, did no better than predicting no change, and those with a gap of over 6 eV were about 1.2 eV off. The work and the dipole are unchecked. About a fifth of the library was added after this comparison: most of its magnets, ordered alloys and semimetals, every crystal of over 24 atoms, and those with Pr, Nd or a noble gas.", "properties": {"valence offset": {"bar": "missed, with a mean error in a change of 0.92 eV, against a bar of 0.35 and 1.76 for predicting no change", "least_change_taken_as_resolved": "0.95 eV"}, "conduction offset": {"bar": "missed, with a mean error in a change of 0.70 eV, against a bar of 0.35 and 1.42 for predicting no change", "least_change_taken_as_resolved": "0.95 eV"}}}, "warnings": ["The 4f electrons of Nd are held in the core, as for a trivalent atom, by pslibrary's PAW files with an added f projector that was set by agreement with VASP.", "In real NdBO₃, 4f levels can lie inside this gap, which may then be narrower by half an eV or more, and neither code has them.", "Nothing tests how far the two crystals would react in time, or whether this interface could be grown. Other faces, endings or oxygen contents can give very different values."], "substrate": {"formula": "Si2N2O", "space_group": "Cmc2_1", "lattice_lengths_A": [8.874, 5.489, 4.849], "face": "(110)", "cells_in_the_ending": 1, "outer_planes_before_relaxing": "SiN, O at 0.6 Å, N at 1.2 Å, Si₂ at 1.6 Å", "on_the_relaxed_bare_face": "each element's outermost atom lies at a depth of 0.0 Å for N, 0.4 Å for Si and 0.5 Å for O", "hse06_gap_eV": 6.65, "r2scan_rvv10_gap_without_spin_orbit_coupling_eV": 5.54, "spin_orbit_coupling_included": false, "bare_ionisation_energy_eV": 7.83, "bare_electron_affinity_eV": 1.18}, "film": {"formula": "NdBO3", "space_group": "Pnma", "lattice_lengths_A": [5.695, 5.04, 8.076], "face": "(101)", "cells_in_the_ending": 1, "outer_planes_before_relaxing": "O₂, NdB at 0.4 Å, NdO₂ at 0.9 Å, BO at 1.2 Å", "on_the_relaxed_bare_face": "each element's outermost atom lies at a depth of 0.0 Å for O, 0.4 Å for B and 0.5 Å for Nd", "note": "The lattice lengths are the unstrained crystal's, and the bare levels the strained film's.", "hse06_gap_eV": 6.42, "r2scan_rvv10_gap_without_spin_orbit_coupling_eV": 5.26, "spin_orbit_coupling_included": true, "bare_ionisation_energy_eV": 6.74, "bare_electron_affinity_eV": 0.32}, "fit": "1 cell of NdBO₃(101) on 2 of Si₂N₂O(110), with [010] along [1-10], in 50.6 Å² and 160 atoms; the film is strained by +3.5% and −1.9% in the plane and −0.7% along its normal", "values": {"valence_offset_eV": -1.36, "conduction_offset_eV": -1.59, "work_of_separation_J_per_m2": 2.27, "shortest_distance_across_A": 1.7, "interface_dipole_eV": -2.45, "alignment": "staggered (type II), with the lower conduction edge in NdBO₃ and the higher valence edge in Si₂N₂O"}, "standard_errors": {}, "definitions": {"valence_offset_eV": "The film's valence edge less the substrate's.", "conduction_offset_eV": "The film's conduction edge less the substrate's.", "work_of_separation_J_per_m2": "The energy to part the interface into two relaxed slabs, with the film still strained.", "shortest_distance_across_A": "The shortest distance between an atom of the substrate and one of the film.", "interface_dipole_eV": "How far joining raises the film's levels against the substrate's, from where a common vacuum level puts them."}, "search": ["the learned potential PET-MAD, with D3's dispersion, relaxed 32 placings, and has a work of separation of 2.20 J/m² for this one", "Si₂N₂O ends, before relaxing and in one cell of its face, in SiN, O at 0.6 Å, N at 1.2 Å, Si₂ at 1.6 Å", "NdBO₃ ends, before relaxing and in one cell of its face, in O₂, NdB at 0.4 Å, NdO₂ at 0.9 Å, BO at 1.2 Å", "the potential has no spin, and was given La in place of Nd"], "other_endings": [], "bonding": "shortest distance across 1.70 Å (O–Si, the film's atom first); contacts within 1.17 times their covalent radii and 0.7 Å of both atoms' shortest: O–Si 4.0 per nm² at 1.70–1.71 Å, Nd–N 4.0 per nm² at 2.33–2.47 Å", "structure": {"cell_A": [[0.0, 5.217, 0.0], [-9.698, 0.0, 0.0], [0.0, 0.0, 50.4]], "symbols": "N Si O N Si Si N O Si N N Si O N Si Si N O Si N N Si O N Si Si N O Si N N Si O N Si Si N O Si N N Si O N Si Si N O Si N N Si O N Si Si N O Si N N Si O N Si Si N O Si N N Si O N Si Si N O Si N O O Nd B O O Nd O B O O B O Nd O O B Nd O O O O Nd B O O Nd O B O O B O Nd O O B Nd O O O O Nd B O O Nd O B O O B O Nd O O B Nd O O O O Nd B O O Nd O B O O B O Nd O O B Nd O O", "substrate_atoms": 80, "positions_from_the_learned_potential_A": [[-4.12, 2.26, 6.91], [-2.62, 2.62, 7.32], [-2.03, 4.1, 7.43], [-1.67, 1.46, 8.07], [-9.67, 1.68, 8.31], [-2.42, 0.01, 8.59], [-4.1, 0.19, 8.87], [-4.63, 2.77, 9.54], [-0.0, 4.31, 9.99], [-1.68, 4.71, 10.05], [-4.1, 4.51, 11.53], [-2.43, 4.88, 11.59], [-2.17, 1.17, 12.12], [-1.68, 3.77, 12.69], [-0.0, 4.01, 13.0], [-2.43, 2.33, 13.24], [-4.1, 2.56, 13.56], [-4.59, 5.16, 14.12], [-0.0, 1.45, 14.65], [-1.68, 1.84, 14.72], [-4.1, 1.61, 16.19], [-2.43, 1.99, 16.26], [-2.17, 3.5, 16.79], [-1.68, 0.89, 17.35], [-0.0, 1.12, 17.67], [-2.43, 4.66, 17.91], [-4.1, 4.89, 18.22], [-4.59, 2.27, 18.78], [-9.69, 3.78, 19.33], [-1.67, 4.16, 19.37], [-4.08, 3.9, 20.83], [-2.42, 4.34, 20.91], [-2.25, 0.69, 21.32], [-1.66, 3.28, 22.05], [-9.68, 3.48, 22.38], [-2.4, 1.77, 22.53], [-4.05, 2.05, 22.94], [-4.58, 4.65, 23.32], [-0.05, 0.91, 23.97], [-1.67, 1.23, 23.94], [-8.97, 2.26, 6.91], [-7.47, 2.62, 7.32], [-6.88, 4.1, 7.43], [-6.52, 1.46, 8.07], [-4.82, 1.68, 8.31], [-7.27, 0.01, 8.59], [-8.95, 0.19, 8.87], [-9.48, 2.77, 9.54], [-4.85, 4.31, 9.99], [-6.53, 4.71, 10.05], [-8.95, 4.51, 11.53], [-7.28, 4.88, 11.59], [-7.02, 1.17, 12.12], [-6.52, 3.77, 12.69], [-4.85, 4.01, 13.0], [-7.27, 2.33, 13.24], [-8.95, 2.56, 13.56], [-9.44, 5.16, 14.12], [-4.85, 1.45, 14.65], [-6.52, 1.84, 14.72], [-8.95, 1.61, 16.19], [-7.27, 1.99, 16.26], [-7.02, 3.5, 16.79], [-6.52, 0.89, 17.35], [-4.85, 1.12, 17.67], [-7.27, 4.66, 17.91], [-8.95, 4.89, 18.22], [-9.44, 2.27, 18.78], [-4.86, 3.78, 19.31], [-6.52, 4.19, 19.39], [-8.95, 3.95, 20.88], [-7.27, 4.34, 20.95], [-7.04, 0.62, 21.54], [-6.52, 3.21, 21.99], [-4.85, 3.43, 22.29], [-7.26, 1.79, 22.67], [-8.94, 2.04, 22.96], [-9.35, 4.62, 23.5], [-4.94, 0.89, 23.85], [-6.49, 1.42, 24.13], [-1.12, 3.38, 43.48], [-1.1, 0.93, 43.49], [-3.14, 4.77, 43.0], [-1.6, 2.15, 43.11], [-5.23, 3.58, 42.6], [-5.27, 0.72, 42.66], [-9.21, 4.76, 42.36], [-2.73, 2.13, 42.29], [-5.87, 4.76, 42.32], [-8.47, 2.15, 41.87], [-7.01, 4.76, 41.54], [-9.44, 2.15, 40.93], [-2.87, 4.75, 40.72], [-6.24, 2.15, 40.91], [-0.3, 3.33, 40.49], [-0.29, 0.96, 40.48], [-4.05, 4.75, 40.02], [-2.51, 2.15, 39.88], [-4.59, 3.56, 39.58], [-4.62, 0.72, 39.64], [-7.49, 3.31, 38.79], [-7.46, 0.94, 38.76], [-9.51, 4.75, 38.46], [-8.02, 2.13, 38.33], [-1.97, 3.56, 37.84], [-2.09, 0.7, 37.95], [-5.78, 4.73, 37.63], [-9.15, 2.12, 37.54], [-2.6, 4.73, 37.48], [-5.15, 2.1, 37.03], [-3.62, 4.76, 36.58], [-6.17, 2.13, 36.13], [-9.32, 4.75, 36.07], [-2.99, 2.13, 35.99], [-6.81, 3.3, 35.77], [-6.67, 0.94, 35.67], [-0.76, 4.76, 35.34], [-8.95, 2.14, 35.19], [-1.26, 3.58, 34.85], [-1.37, 0.72, 34.95], [-4.28, 3.28, 34.15], [-4.18, 0.92, 34.04], [-6.3, 4.72, 33.8], [-4.79, 2.1, 33.66], [-8.44, 3.56, 33.22], [-8.57, 0.7, 33.33], [-2.56, 4.73, 33.0], [-5.93, 2.12, 32.92], [-9.07, 4.73, 32.86], [-1.93, 2.1, 32.41], [-0.4, 4.76, 31.96], [-2.95, 2.13, 31.51], [-6.1, 4.75, 31.45], [-9.47, 2.13, 31.37], [-3.59, 3.3, 31.15], [-3.45, 0.94, 31.05], [-7.22, 4.73, 30.67], [-5.72, 2.1, 30.52], [-7.77, 3.55, 30.21], [-7.78, 0.7, 30.22], [-0.94, 3.31, 29.45], [-0.95, 0.94, 29.27], [-3.07, 4.73, 29.13], [-1.51, 2.15, 28.96], [-5.28, 3.55, 28.62], [-5.25, 0.69, 28.4], [-8.98, 4.68, 28.22], [-2.7, 2.23, 28.3], [-5.82, 4.69, 28.08], [-8.34, 1.95, 27.56], [-6.84, 4.61, 27.18], [-9.18, 2.11, 26.5], [-2.63, 4.98, 26.71], [-6.19, 2.14, 26.55], [-0.22, 3.24, 26.41], [-9.3, 1.05, 25.6], [-3.79, 4.84, 26.02], [-2.37, 2.37, 25.89], [-4.4, 3.65, 25.89], [-4.31, 0.8, 25.44]], "relaxed_positions_A": [[-4.12, 2.26, 6.91], [-2.62, 2.62, 7.32], [-2.03, 4.1, 7.43], [-1.67, 1.46, 8.07], [-9.67, 1.68, 8.31], [-2.42, 0.01, 8.59], [-4.1, 0.19, 8.87], [-4.63, 2.77, 9.54], [-0.0, 4.31, 9.99], [-1.68, 4.71, 10.05], [-4.1, 4.51, 11.53], [-2.43, 4.88, 11.59], [-2.17, 1.17, 12.12], [-1.68, 3.77, 12.69], [-0.0, 4.01, 13.0], [-2.43, 2.33, 13.24], [-4.1, 2.56, 13.56], [-4.59, 5.16, 14.12], [-0.0, 1.45, 14.65], [-1.68, 1.84, 14.72], [-4.1, 1.61, 16.19], [-2.43, 1.99, 16.26], [-2.17, 3.5, 16.79], [-1.68, 0.89, 17.35], [-0.0, 1.12, 17.67], [-2.43, 4.66, 17.91], [-4.1, 4.89, 18.22], [-4.59, 2.27, 18.78], [-9.69, 3.78, 19.33], [-1.67, 4.16, 19.38], [-4.09, 3.9, 20.83], [-2.43, 4.35, 20.9], [-2.26, 0.69, 21.32], [-1.67, 3.29, 22.06], [-9.68, 3.47, 22.38], [-2.41, 1.77, 22.53], [-4.06, 2.08, 22.96], [-4.58, 4.67, 23.32], [-0.07, 0.89, 23.98], [-1.7, 1.22, 23.94], [-8.97, 2.26, 6.91], [-7.47, 2.62, 7.32], [-6.88, 4.1, 7.43], [-6.52, 1.46, 8.07], [-4.82, 1.68, 8.31], [-7.27, 0.01, 8.59], [-8.95, 0.19, 8.87], [-9.48, 2.77, 9.54], [-4.85, 4.31, 9.99], [-6.53, 4.71, 10.05], [-8.95, 4.51, 11.53], [-7.28, 4.88, 11.59], [-7.02, 1.17, 12.12], [-6.52, 3.77, 12.69], [-4.85, 4.01, 13.0], [-7.27, 2.33, 13.24], [-8.95, 2.56, 13.56], [-9.44, 5.16, 14.12], [-4.85, 1.45, 14.65], [-6.52, 1.84, 14.72], [-8.95, 1.61, 16.19], [-7.27, 1.99, 16.26], [-7.02, 3.5, 16.79], [-6.52, 0.89, 17.35], [-4.85, 1.12, 17.67], [-7.27, 4.66, 17.91], [-8.95, 4.89, 18.22], [-9.44, 2.27, 18.78], [-4.86, 3.78, 19.31], [-6.53, 4.2, 19.4], [-8.95, 3.95, 20.88], [-7.28, 4.35, 20.95], [-7.04, 0.62, 21.57], [-6.53, 3.22, 22.02], [-4.86, 3.45, 22.29], [-7.27, 1.8, 22.69], [-8.95, 2.03, 22.99], [-9.36, 4.6, 23.52], [-4.94, 0.92, 23.86], [-6.49, 1.44, 24.16], [-1.08, 3.36, 43.25], [-1.06, 0.91, 43.27], [-3.1, 4.76, 42.77], [-1.56, 2.13, 42.88], [-5.2, 3.57, 42.38], [-5.23, 0.71, 42.43], [-9.17, 4.74, 42.13], [-2.69, 2.12, 42.07], [-5.83, 4.75, 42.09], [-8.43, 2.14, 41.65], [-6.97, 4.74, 41.31], [-9.41, 2.14, 40.7], [-2.83, 4.73, 40.49], [-6.2, 2.13, 40.68], [-0.27, 3.32, 40.26], [-0.26, 0.95, 40.25], [-4.02, 4.74, 39.79], [-2.48, 2.13, 39.66], [-4.55, 3.55, 39.36], [-4.58, 0.7, 39.41], [-7.45, 3.3, 38.56], [-7.42, 0.93, 38.53], [-9.47, 4.74, 38.23], [-7.98, 2.11, 38.1], [-1.93, 3.54, 37.62], [-2.06, 0.68, 37.72], [-5.74, 4.71, 37.4], [-9.11, 2.1, 37.32], [-2.56, 4.71, 37.26], [-5.11, 2.08, 36.81], [-3.58, 4.75, 36.36], [-6.13, 2.11, 35.91], [-9.28, 4.73, 35.85], [-2.95, 2.11, 35.77], [-6.77, 3.28, 35.55], [-6.63, 0.92, 35.44], [-0.72, 4.75, 35.11], [-8.91, 2.12, 34.96], [-1.23, 3.56, 34.63], [-1.34, 0.7, 34.73], [-4.25, 3.26, 33.92], [-4.14, 0.91, 33.81], [-6.26, 4.7, 33.58], [-4.75, 2.08, 33.43], [-8.4, 3.54, 32.99], [-8.53, 0.68, 33.1], [-2.52, 4.71, 32.78], [-5.89, 2.1, 32.69], [-9.04, 4.71, 32.63], [-1.89, 2.08, 32.18], [-0.36, 4.75, 31.74], [-2.91, 2.11, 31.29], [-6.06, 4.73, 31.22], [-9.43, 2.11, 31.14], [-3.55, 3.28, 30.93], [-3.41, 0.92, 30.82], [-7.2, 4.73, 30.49], [-5.69, 2.09, 30.33], [-7.76, 3.54, 30.03], [-7.77, 0.7, 30.07], [-0.91, 3.29, 29.31], [-0.91, 0.91, 29.08], [-3.03, 4.69, 28.98], [-1.48, 2.13, 28.8], [-5.22, 3.56, 28.52], [-5.24, 0.7, 28.3], [-8.96, 4.65, 28.08], [-2.68, 2.23, 28.17], [-5.8, 4.69, 27.99], [-8.27, 1.97, 27.48], [-6.83, 4.57, 27.1], [-9.18, 2.08, 26.47], [-2.59, 4.95, 26.63], [-6.15, 2.16, 26.5], [-0.25, 3.2, 26.38], [-9.34, 0.98, 25.63], [-3.77, 4.83, 25.97], [-2.39, 2.39, 25.83], [-4.38, 3.64, 25.83], [-4.31, 0.82, 25.45]], "largest_force_eV_per_A": 0.058}, "run_times": ["structure search with the learned potential PET-MAD and D3 (160 atoms): 770 s on 16 vCPUs (AMD EPYC).", "r²SCAN+rVV10 potentials and edges of a bulk crystal in our DFT code, 2 runs (10 to 20 atoms): 11 to 12 s each on 16 vCPUs (AMD EPYC, Intel Xeon).", "HSE06 band edges of a bulk crystal in our DFT code (10 atoms): 7 s on 16 vCPUs (AMD EPYC).", "HSE06 band edges of a bulk crystal in our DFT code (20 atoms): 146 s on 16 vCPUs (AMD EPYC).", "r²SCAN+rVV10 relaxation of a slab in our DFT code, 3 runs (80 to 160 atoms): 46 to 391 s each on 16 vCPUs (AMD EPYC, Intel Xeon).", "r²SCAN+rVV10 single point of a slab in our DFT code, 3 runs (80 to 160 atoms): 27 to 52 s each on 16 vCPUs (AMD EPYC, Intel Xeon)."]}